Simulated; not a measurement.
{"formula": "BaPdCl6", "space_group": "C2/c", "property": "effective masses", "method": {"name": "r²SCAN+rVV10 without spin–orbit coupling or phonons, as the bare bands' conductivity masses, averaged over each edge's carriers at 300 K", "program": "The DFT code and BoltzTraP2 26.3.1", "known_error": "We have no test on bands as narrow as its holes', whose masses depend strongly on the functional, and whose real carriers often hop as small polarons, while in our tests the electrons' masses of 12 semiconductors were 8% off HSE06's."}, "notes": ["A carrier's mass is the harmonic mean over directions.", "The distance to the next band is the least at one k-point, among the states within 0.1 eV of the edge.", "Values are capped at 50 mₑ. A heavier mass is only rough, and the interpolation's noise can make it far too light.", "Coordinates of k are in the reciprocal axes of the conventional cell.", "The remaining notes are on the crystal's structure and ground state.", "In our tests on compounds of Rh, Ir, Pd, Pt or Au with oxygen or a halogen, the gap in r²SCAN+rVV10 was typically 30 to 50% narrower than HSE06's, which may itself be too wide."], "caution": "The crystal's structure or ground state is in some doubt; see the notes after the results.", "values": {"electron_mass_mₑ": 1.6, "electron_masses_by_direction_mₑ": {"along b": 1.1, "at 2° from the normal to the ab plane": 1.3, "at 2° from a": 3.5}, "electron_density_of_states_mass_mₑ": 1.7, "effective_density_of_conduction_states_at_300_K_per_cm3": 5.8e+19, "conduction_bottom_at": "zone-boundary point k = (1, 0, 0)", "distance_to_the_next_conduction_band_eV": 0.12, "hole_mass_mₑ": 4.0, "hole_masses_by_direction_mₑ": {"along a": 2.6, "along b": 2.8, "along c": "over 50"}, "hole_density_of_states_mass_mₑ": 10, "effective_density_of_valence_states_at_300_K_per_cm3": 8.2e+20, "valence_top_at": "near k = (0.61, 0.28, 0.44)", "distance_to_the_next_valence_band_eV": 0.0}, "structure": {"cell": {"a": 9.54, "b": 8.677, "c": 10.268, "beta": 90.91}, "sites": [["Ba", "4e", 0, 0.5274, 0.25], ["Pd", "4c", 0.25, 0.25, 0], ["Cl", "8f", 0.0162, 0.1958, 0.9501], ["Cl", "8f", 0.1987, 0.4878, 0.5028], ["Cl", "8f", 0.2043, 0.2288, 0.222]], "relaxed_in": "r²SCAN+rVV10", "starting_structure": "a guess, made by putting other elements into another crystal's structure, and relaxing or resizing it with learned potentials"}, "ground_state": {"method": "r²SCAN+rVV10", "program": "dft", "energy_above_hull_meV_per_atom": 0, "magnetic_order": "none"}, "notes_on_the_results": {"notes": ["Holes, whose edge lies at a point near k = (0.61, 0.28, 0.44): 2.63 mₑ along a, 2.76 along b and 65 along c, with a harmonic mean of 3.96. Their density-of-states mass, with all bands and valleys, is 10.3 mₑ. At the edge's own wavevector, the next band lies 0.18 eV lower. Among the states within 0.1 eV of the edge, that vertical distance falls to zero.", "The remaining notes are on the crystal's structure and ground state.", "Learned potentials relaxed some other structures of this formula and put them higher, and DFT didn't calculate them, so one may still be lower."]}, "run_times": {"this_property": ["r²SCAN+rVV10 single point with band energies, 6 runs (16 atoms, 24 k-points): from 8 s (bands at 42 k-points) to 38 s (bands at 270 k-points) on 16 vCPUs, summing to 2.6 min.", "r²SCAN+rVV10 single point with band energies (16 atoms, 24 k-points, bands at 1 k-point): 22 s on 4 vCPUs (Intel Xeon).", "BoltzTraP2, band interpolation and Boltzmann transport (16 atoms, 13 bands, 601 irreducible k-points): 30 s on 4 vCPUs (AMD EPYC).", "Together these used 46 vCPU-minutes."]}}